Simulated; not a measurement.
{"formula": "RaSi6ON8", "space_group": "Imm2", "property": "Bader charges", "method": {"name": "r²SCAN, with Bader's analysis of the density", "program": "our DFT code", "known_error": "In our tests on over 100 crystals, our DFT code's and VASP's mean charges of an element differed by 0.01 e in the median, and by about 0.3 e at most, in perchlorates, where our DFT code's match a calculation with all the electrons."}, "notes": ["Sites are numbered by element in the order of the structure's list, and are given only where an element's atoms differ by 0.05 e or more.", "A Bader charge is not an oxidation state: in a salt it's usually smaller, and in an alloy it also counts how the atoms share the space.", "Our own script averages the atoms' charges, and gives any maximum of the density on a bond between two like atoms of a non-metal or metalloid to those atoms.", "The values leave out spin–orbit coupling.", "The remaining notes are on the crystal's structure and ground state.", "Nearly all the compounds of Ra from which the hull is built are copies of like elements' compounds, so a missing competing phase is likelier than usual.", "The gap in r²SCAN is typically 20 to 30% too narrow, by our tests."], "values": {"mean_charges_e": {"Ra": 1.62, "Si": 3.21, "O": -1.71, "N": -2.39}, "charges_of_unlike_sites_e": {"N1": -2.34, "N2": -2.41, "N3": -2.41}, "mean_basin_volumes_Å3": {"Ra": 28.3, "Si": 3.1, "O": 13.8, "N": 16.4}}, "structure": {"cell": {"a": 8.13, "b": 9.745, "c": 4.854}, "sites": [["Ra", "2a", 0, 0, 0], ["Si", "4d", 0, 0.3391, 0.4752], ["Si", "8e", 0.1955, 0.3406, 0.9791], ["O", "2b", 0, 0.5, 0.3944], ["N", "4c", 0.2305, 0, 0.4522], ["N", "4d", 0, 0.3122, 0.8241], ["N", "8e", 0.1747, 0.2774, 0.3175]], "relaxed_in": "r²SCAN", "starting_structure": "a guess, made by putting other elements into another crystal's structure, with its cell estimated from like compounds, by learned potentials and a fit to DFT's volumes"}, "ground_state": {"method": "r²SCAN", "program": "our DFT code", "energy_above_hull_meV_per_atom": 0, "magnetic_order": "none"}, "run_times": {"this_property": ["Our DFT code, r²SCAN single point with Bader charges (16 atoms, 256 k-points): 70 s on 4 vCPUs (Intel Xeon)."]}}